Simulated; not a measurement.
{"property": "how strain changes a point defect's energies", "host": "α-Al2O3", "formula": "Al2O3", "defect": "Mg on a site of Al paired with an interstitial Cu", "symbol": "Mg_Al–Cu_i", "method": "Plane-wave PAW DFT, in a supercell of 190 sites with one k-point away from Γ, Gaussian smearing of 0.01 eV and no symmetry, at 0 K and without vibrations, dispersion or spin–orbit coupling. Each charge starts from its own lowest site, structure and spin, which a search of many sites, rebonded shapes and random moves had found in r²SCAN and HSE06, without strain and with an older build. HSE06 relaxed the atoms to 0.005 eV/Å without strain, and to 0.01 at each strain of the series. DD-r²SCAN and r²SCAN each moved the atoms again, without strain. Each method has its own lattice and elastic constants, and its cutoff's middle is 510 eV in HSE06, 570 eV in DD-r²SCAN and 570 eV in r²SCAN. DD-r²SCAN is a dielectric-dependent global hybrid on r²SCAN, whose 32.2% of exact exchange is the inverse of r²SCAN's optical permittivity. G₀W₀ gives only the slope of the host's gap, on r²SCAN's orbitals and lattice and among 4×4×4 k-points. Each relaxed cell was searched for lower electronic states, with an open shell's net spin held. A strained one starts from the unstrained structure and magnetic order, so another form may come lower under strain. Dipoles come from the stress less the perfect supercell's, averaged over the defect's own symmetry. Charged formation energies have Kumagai and Oba's correction, with r²SCAN's static permittivity and its slope in the strain. Their dipoles take the band edge's own slope, in place of the program's estimated offset.", "known_error": "Against measurements, and as a share of their mean size, HSE06 missed the volumes of 12 dopants in Si, Ge, GaAs and diamond by 20% on average, the pressure shifts of 16 levels in Si, Ge, GaAs and InP by 19%, and the traceless dipoles of 6 defects in Si and diamond by 26%, with every clear sign right. Most of those levels' shifts are largely the band's own. No other host was checked, and so no oxide or nitride.", "definitions": "Strain and stress are positive in tension. The conventional cell's a lies along x and its b in the plane of x and y, and tensors are listed as xx, yy, zz, yz, xz and xy. The elastic dipole is minus the formation energy's slope in the strain, with the atoms' chemical potentials fixed. The relaxation volume is that energy's slope in the pressure, where 1 Å³ is 6.24 meV/GPa. It's the crystal's change of volume at a fixed number of sites. An atom's listed neighbours are only its nearest, and may leave out bonds that are over about a tenth longer. A charged defect's values depend on where its electrons go, and have the Fermi level tied to the valence band's top unless they name the conduction band. Where a strain splits either edge, dipoles and slopes take its mean, while the series takes the highest valence state and the lowest conduction one. Under biaxial strain the crystal is a film on the named plane with a free face, and under uniaxial stress a bar along the named direction with free sides, both by linear elasticity. Slopes are for the printed orientation under each equivalent plane or direction. The series takes at each sign the one that lowers the energy most, as if the defect could turn. Each charge is oriented and turned by itself, so the difference of two charges' printed slopes needn't be a level's. The values hold only for the printed form and its copies under the host's symmetry. Any form on an unlike site or along an unlike bond wasn't strained, though it can lie close in energy and have slopes of the other sign.", "notes": ["By the search it can also take the charge -2 and +2, at which it wasn't strained.", "All the methods share a supercell and k-point that needn't have the host's symmetry. Where an unpaired electron has nearly equal orbitals to choose from, that can pick one or turn the dipole."], "host_crystal": {"space_group": "R-3c", "a_b_c_Å": {"HSE06": [4.753, 4.753, 12.98], "DD-r²SCAN": [4.719, 4.719, 12.89], "r²SCAN": [4.759, 4.759, 12.996]}, "volume_per_atom_Å3": {"HSE06": 8.46, "DD-r²SCAN": 8.29, "r²SCAN": 8.5}, "bulk_modulus_GPa": {"HSE06": 258, "DD-r²SCAN": 277, "r²SCAN": 255}, "elastic_constants_in_HSE06_GPa": {"C11": 500, "C12": 166, "C13": 121, "C14": 21, "C24": -21, "C33": 503, "C44": 150, "C56": 21, "C66": 167}, "band_gap_eV": {"HSE06": 8.17, "DD-r²SCAN": 10.51, "r²SCAN": 7.15}, "gap_under_pressure_meV_per_GPa": {"HSE06": 51.3, "DD-r²SCAN": 50.2, "r²SCAN": 49.6, "G₀W₀": 56.8}, "dipole_to_add_per_unit_charge_for_the_conduction_band_in_HSE06_eV": [17.6, 17.6, 5.3, 0.0, 0.0, 0.0]}, "states": [{"charge": 1, "net_spin_μB": 1, "structure_in_HSE06": {"point_group_within_0.04_Å": "1", "in_words": "One Cu lies between the sites, with 6 O at 1.94 to 2.08 Å, 1 Mg at 2.19 Å and 1 Al at 2.26 Å. One Mg has 6 O at 1.91 to 2.07 Å, 1 Cu at 2.19 Å, 1 Al at 2.45 Å and 2 Al at 2.74 to 2.77 Å, and lies 0.30 Å from a site of Al, which in the perfect crystal has 6 neighbours at a mean 1.91 Å. The host's other largest moves are Al by 0.31 Å. The largest moments, in μB, are 0.70 on Cu.", "nearest_atoms_Å": ["Cu -0.01 0.00 1.10", "Mg 0.01 0.00 -1.10", "O 0.79 -1.30 -2.26", "O 0.72 1.35 -2.25", "O -1.53 -0.04 -2.24", "O -0.78 1.49 0.11", "O -0.93 -1.40 0.10", "O 0.73 -1.41 2.22", "O 0.84 1.35 2.23", "O 1.75 -0.10 0.03", "O -1.71 0.07 2.31", "Al -0.05 0.00 3.35", "Al -0.01 0.00 -3.54", "Al 2.38 -1.38 -1.32", "Al 0.01 2.76 -1.32"]}, "Bader_charges_and_volumes_in_HSE06": "Cu +1.12 e and 7.2 Å³; Mg +1.72 e and 3.9 Å³; the perfect host's Al +2.59 e and 3.1 Å³; the perfect host's O -1.72 e and 12.0 Å³", "elastic_dipole_eV": {"HSE06": [16.0, 11.3, 36.9, -0.4, -2.9, -0.2], "DD-r²SCAN": [15.3, 12.7, 38.4, 1.5, -1.6, 1.5], "r²SCAN": [15.4, 12.1, 36.6, 1.2, -2.1, 1.4]}, "relaxation_volume_Å3": {"HSE06": 13.7, "DD-r²SCAN": 13.1, "r²SCAN": 13.7}, "relaxation_volume_with_the_Fermi_level_at_the_conduction_band_Å3": {"HSE06": 21.9, "DD-r²SCAN": 21.2, "r²SCAN": 21.7}, "slopes_of_the_formation_energy": {"meV_per_%_of_biaxial_strain": {"(0 0 1)": {"HSE06": -95, "DD-r²SCAN": -96, "r²SCAN": -103}}, "meV_per_%_of_strain_under_uniaxial_stress": {"[1 0 0]": {"HSE06": -65, "DD-r²SCAN": -48, "r²SCAN": -55}, "[0 1 0]": {"HSE06": -15, "DD-r²SCAN": -7, "r²SCAN": -7}, "[1 1 0]": {"HSE06": -20, "DD-r²SCAN": -46, "r²SCAN": -46}}}}, {"charge": 0, "net_spin_μB": 0, "structure_in_HSE06": {"point_group_within_0.1_Å": "3", "in_words": "One Mg has 6 O at 1.94 to 2.08 Å, 1 Cu at 2.14 Å, 1 Al at 2.47 Å and 3 Al at 2.76 Å, and lies 0.24 Å from a site of Al, which in the perfect crystal has 6 neighbours at a mean 1.91 Å. One Cu lies between the sites, with 6 O at 2.07 to 2.08 Å, 1 Mg at 2.14 Å and 1 Al at 2.19 Å.", "nearest_atoms_Å": ["Mg 0.00 0.00 -1.07", "Cu 0.00 0.00 1.07", "O 0.79 -1.30 -2.27", "O -1.52 -0.04 -2.27", "O 0.73 1.34 -2.27", "O -0.80 1.59 0.01", "O -0.98 -1.48 0.01", "O 1.77 -0.11 0.01", "O -1.71 0.08 2.25", "O 0.92 1.44 2.25", "O 0.78 -1.52 2.25", "Al 0.00 0.00 3.26", "Al 0.00 0.00 -3.55", "Al 2.38 -1.37 -1.33", "Al 0.00 2.74 -1.33", "Al -2.38 -1.37 -1.33"]}, "Bader_charges_and_volumes_in_HSE06": "Mg +1.72 e and 4.0 Å³; Cu +0.57 e and 8.4 Å³", "elastic_dipole_eV": {"HSE06": [18.2, 18.2, 28.1, 0.0, 0.0, 0.0], "DD-r²SCAN": [18.8, 18.8, 29.0, 0.0, 0.0, 0.0], "r²SCAN": [18.2, 18.2, 27.7, 0.0, 0.0, 0.0]}, "relaxation_volume_Å3": {"HSE06": 13.5, "DD-r²SCAN": 13.0, "r²SCAN": 13.6}, "slopes_of_the_formation_energy": {"meV_per_%_of_biaxial_strain": {"(0 0 1)": {"HSE06": -228, "DD-r²SCAN": -235, "r²SCAN": -234}}, "meV_per_%_of_strain_under_uniaxial_stress": {"[1 0 0], [0 1 0], [1 1 0]": {"HSE06": -80, "DD-r²SCAN": -83, "r²SCAN": -82}}}}], "levels": [{"transition": "(+1/0)", "above_the_valence_band_eV": {"HSE06": 3.31, "DD-r²SCAN": 4.63, "r²SCAN": 2.59}, "growth_of_its_distance_from_the_valence_band_meV_per_GPa": {"HSE06": -1, "DD-r²SCAN": -1, "r²SCAN": -1}, "growth_of_its_distance_from_the_conduction_band_meV_per_GPa": {"HSE06": 52, "DD-r²SCAN": 51, "r²SCAN": 51}}], "agreement_of_the_methods": "Each of the defect's volumes and slopes has 3 methods. Of the 10 that aren't close to zero, they agree on every sign, and their range is a median 4% of the largest size.", "series_in_HSE06": {"hydrostatic_pressure": {"volume_change_%": [-1.5, 0.0, 1.5], "pressure_GPa": [3.99, 0.0, -3.74], "band_gap_eV": [8.369, 8.17, 7.973], "charge_+1": {"change_in_formation_energy_meV": [334, 0, -326], "the_same_at_the_conduction_band_meV": [533, 0, -523], "mean_distance_from_Cu_to_its_6_nearest_O_Å": [1.983, 1.991, 1.998], "mean_distance_from_Mg_to_its_6_nearest_O_Å": [1.983, 1.994, 2.005]}, "charge_0": {"change_in_formation_energy_meV": [330, 0, -321], "mean_distance_from_Mg_to_its_6_nearest_O_Å": [2.0, 2.011, 2.023], "mean_distance_from_Cu_to_its_6_nearest_O_Å": [2.064, 2.073, 2.082]}, "(+1/0)_above_the_valence_band_eV": [3.301, 3.305, 3.31]}, "biaxial_strain_on_(0 0 1)": {"strain_%": [-2.0, -1.0, 0.0, 1.0, 2.0], "stress_GPa": [-13.01, -6.29, 0.0, 5.88, 11.37], "volume_change_per_unit_strain": 1.52, "band_gap_eV": [8.594, 8.408, 8.17, 7.843, 7.519], "rise_of_the_valence_top_beyond_its_mean_slope_meV": [222, 88, 0, -2, -6], "charge_+1": {"change_in_formation_energy_meV": [436, 189, 0, -92, -176], "the_same_at_the_conduction_band_meV": [859, 427, 0, -419, -827], "mean_distance_from_Cu_to_its_6_nearest_O_Å": [1.972, 1.981, 1.991, 2.001, 2.011], "mean_distance_from_Mg_to_its_6_nearest_O_Å": [1.973, 1.983, 1.994, 2.004, 2.015]}, "charge_0": {"change_in_formation_energy_meV": [469, 231, 0, -224, -442], "mean_distance_from_Mg_to_its_6_nearest_O_Å": [1.989, 2.0, 2.011, 2.022, 2.034], "mean_distance_from_Cu_to_its_6_nearest_O_Å": [2.051, 2.062, 2.073, 2.084, 2.096]}, "(+1/0)_above_the_valence_band_eV": [3.339, 3.348, 3.305, 3.173, 3.04]}, "uniaxial_stress_along_[1 0 0]_unless_another_is_named": {"strain_%": [-1.0, 0.0, 1.0], "stress_GPa": [-4.3, 0.0, 4.23], "volume_change_per_unit_strain": 0.53, "band_gap_eV": [8.242, 8.17, 8.053], "rise_of_the_valence_top_beyond_its_mean_slope_meV": [40, 0, 0], "charge_+1": {"direction": ["[0 1 0]", null, "[1 0 0]"], "change_in_formation_energy_meV": [54, 0, -65], "the_same_at_the_conduction_band_meV": [126, 0, -182], "mean_distance_from_Cu_to_its_6_nearest_O_Å": [1.988, 1.991, 1.995], "mean_distance_from_Mg_to_its_6_nearest_O_Å": [1.99, 1.994, 1.998]}, "charge_0": {"change_in_formation_energy_meV": [81, 0, -79], "mean_distance_from_Mg_to_its_6_nearest_O_Å": [2.007, 2.011, 2.015], "mean_distance_from_Cu_to_its_6_nearest_O_Å": [2.069, 2.073, 2.077]}, "(+1/0)_above_the_valence_band_eV": [3.332, 3.305, 3.291]}}, "run_times": ["HSE06 relaxation and search for lower states of the perfect supercell, in the DFT code (190 atoms): 35 s on one H200.", "HSE06 relaxation and search for lower states, in the DFT code, 2 runs (191 atoms): 32 to 37 s each on one H100.", "HSE06 relaxations and searches for lower states under strain of the perfect supercell, in the DFT code (190 atoms): 43 s on one H100.", "HSE06 relaxations and searches for lower states under strain of the perfect supercell, in the DFT code, 3 runs (190 atoms): 38 to 74 s each on one H200.", "HSE06 relaxations and searches for lower states under strain, in the DFT code, 2 runs (191 atoms): 212 to 226 s each on one H100.", "DD-r²SCAN relaxation and search for lower states of the perfect supercell, in the DFT code (190 atoms): 36 s on one H200.", "DD-r²SCAN relaxation and search for lower states, in the DFT code, 2 runs (191 atoms): 41 to 85 s each on one H100.", "r²SCAN relaxation and search for lower states of the perfect supercell, in the DFT code (190 atoms): 118 s on 8 vCPUs (AMD EPYC).", "r²SCAN relaxation and search for lower states, in the DFT code, 2 runs (191 atoms): 356 to 668 s each on 8 vCPUs (AMD EPYC, Intel Xeon)."]}